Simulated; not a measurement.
{"formula": "Ra2LaPtO6", "space_group": "Fm-3m", "property": "Bader charges", "method": {"name": "r²SCAN, with Bader's analysis of the density", "program": "our DFT code", "known_error": "In our tests on over 100 crystals, our DFT code's and VASP's mean charges of an element differed by 0.01 e in the median, and by about 0.3 e at most, in perchlorates, where our DFT code's match a calculation with all the electrons."}, "notes": ["A Bader charge is not an oxidation state: in a salt it's usually smaller, and in an alloy it also counts how the atoms share the space.", "Our own script averages the atoms' charges, and gives any maximum of the density on a bond between two like atoms of a non-metal or metalloid to those atoms.", "Electrons between the atoms, as in an electride, count as an atom's unless the density has a maximum there.", "The values leave out spin–orbit coupling.", "The remaining notes are on the crystal's structure and ground state.", "Nearly all the compounds of Ra from which the hull is built are copies of like elements' compounds, so a missing competing phase is likelier than usual.", "Without a U, r²SCAN can turn an insulating oxide or halide with moments into a metal.", "The magnetic orders were compared without spin–orbit coupling, which is strong on Pt, and can change which is lowest.", "r²SCAN can give a metal moments that are too large, or that the real one lacks, and can choose the wrong order."], "caution": "The crystal's structure or ground state is in some doubt; see the notes after the results.", "values": {"mean_charges_e": {"Ra": 1.62, "La": 2.06, "Pt": 1.81, "O": -1.18}, "mean_basin_volumes_Å3": {"Ra": 26.4, "La": 17.1, "Pt": 11.6, "O": 13.5}}, "structure": {"cell": {"a": 8.66}, "sites": [["Ra", "8c", 0.25, 0.25, 0.25], ["La", "4a", 0, 0, 0], ["Pt", "4b", 0.5, 0.5, 0.5], ["O", "24e", 0.2707, 0, 0]], "relaxed_in": "r²SCAN", "starting_structure": "a guess, made by putting other elements into another crystal's structure, with its cell estimated from like compounds, by learned potentials and a fit to DFT's volumes"}, "ground_state": {"method": "r²SCAN", "program": "our DFT code", "energy_above_hull_meV_per_atom": 0, "magnetic_order": "ferromagnetic"}, "notes_on_the_results": {"notes": ["The remaining notes are on the crystal's structure and ground state.", "The Pt ions lie on a symmetry axis and, by a rough count from the net moment, may have their d level partly filled. Uniform strains that split it led to no clearly lower state, but no run started from a Jahn–Teller distortion that alternates from ion to ion. So r²SCAN could have missed a gap that needs such a distortion, or an order of the orbitals or charges.", "Spin–orbit coupling takes the ground state's largest spin moment from 0.35 to 0.20 μB."]}, "run_times": {"this_property": ["Our DFT code, r²SCAN single point with Bader charges (10 atoms, 8×8×8 k-mesh, spin-polarised): 52 s on 4 vCPUs (Intel Xeon)."]}}